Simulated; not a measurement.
{"material": "amorphous Si₈₀Y₁₅Al₅ oxynitride with 23% N", "family": "silicate, aluminate and oxynitride glasses", "design": {"Al": 5, "Mg": 0, "Sr": 0, "La": 0, "Y": 15, "Sc": 0, "Ta": 0, "Ti": 0, "nitrogen": 23}, "nominal_atomic_percent": {"Si": 29.59, "Y": 5.55, "Al": 1.85, "O": 48.52, "N": 14.49}, "method": "One small cell of this glass, which a learned potential quenched from the melt. r²SCAN in the DFT code relaxed the atoms without spin, in a cell whose volume the potential had set, and HSE06 was run on the result. A gap lies between a cell's highest filled and lowest empty levels at Γ, so tail and defect states count. The formation energy is from the elements' crystals and O₂ and N₂ molecules, with no correction. The quench is many orders of magnitude faster than any real melt's, and the glass has no hydrogen or pores, so a deposited film may be denser or lighter. This composition may crystallise, unmix or lose nitrogen when it is really melted.", "check_against_measurements": "None of these values has been checked against measurements.", "atoms_in_the_cell": {"Al": 2, "N": 12, "O": 39, "Si": 24, "Y": 4}, "shows_crystalline_order": false, "formation_energy_ev_per_atom": -2.535, "r2scan_gap_ev": 4.473, "hse06_gap_ev": 5.438, "relaxation": {"converged": true, "steps": 6, "energy_change_ev": -0.106, "largest_force_left_ev_per_angstrom": 0.048}, "structure_from_the_learned_potential": {"cubic_cell_side_angstrom": 10.261, "positions_angstrom": {"Al": [[6.023, 3.479, 4.411], [1.271, 3.232, 9.42]], "N": [[1.784, 9.678, 7.663], [0.59, 6.206, 3.225], [6.444, 0.3, 8.423], [1.683, 3.918, 5.333], [6.8, 9.45, 4.524], [8.352, 1.689, 8.986], [0.122, 6.25, 5.685], [4.335, 8.401, 8.267], [5.696, 2.683, 10.037], [3.834, 1.021, 8.557], [1.157, 2.233, 7.915], [2.856, 7.519, 2.315]], "O": [[6.216, 3.003, 7.481], [2.765, 2.87, 10.233], [3.687, 6.158, 9.605], [5.702, 3.057, 2.647], [8.306, 6.451, 3.3], [9.342, 8.403, 4.856], [9.797, 0.603, 0.903], [9.414, 3.269, 3.272], [8.409, 7.321, 7.884], [2.644, 10.054, 2.38], [2.747, 2.282, 3.36], [9.663, 2.472, 5.813], [4.245, 8.311, 4.566], [7.125, 4.725, 1.259], [7.934, 9.093, 1.495], [1.311, 6.012, 0.709], [5.239, 5.701, 7.525], [4.458, 3.211, 5.127], [4.769, 10.202, 6.292], [1.657, 7.364, 8.646], [7.259, 2.224, 4.472], [9.07, 9.334, 9.319], [4.309, 1.27, 1.266], [4.732, 0.556, 3.753], [6.282, 6.905, 9.576], [5.108, 8.934, 1.657], [7.763, 2.165, 1.297], [5.172, 6.301, 3.073], [1.44, 4.799, 8.725], [7.585, 4.945, 8.29], [10.097, 3.172, 0.275], [6.694, 4.66, 5.562], [8.627, 6.429, 0.187], [0.26, 8.32, 1.373], [2.782, 8.999, 0.055], [8.638, 9.943, 6.762], [2.907, 6.094, 4.626], [9.056, 0.6, 4.156], [2.319, 1.608, 5.899]], "Si": [[4.917, 10.029, 7.899], [3.478, 8.897, 1.524], [3.549, 1.065, 2.702], [6.445, 3.286, 1.24], [8.875, 2.258, 4.379], [9.059, 1.904, 0.264], [2.957, 2.85, 4.881], [4.082, 1.995, 10.034], [2.059, 6.016, 9.505], [6.646, 2.062, 8.725], [7.838, 6.39, 9.04], [1.262, 7.126, 1.935], [2.66, 8.712, 8.718], [3.859, 6.998, 3.648], [9.357, 9.285, 0.732], [9.535, 6.821, 4.295], [2.306, 1.004, 7.615], [0.891, 2.761, 6.339], [5.166, 9.601, 4.859], [4.893, 6.802, 8.681], [8.156, 0.069, 8.334], [1.377, 5.553, 4.792], [6.443, 4.607, 7.14], [8.338, 9.698, 5.086]], "Y": [[10.237, 8.052, 7.138], [9.348, 4.86, 1.775], [6.704, 0.399, 2.532], [6.719, 7.035, 1.756]]}}, "structure_relaxed_by_dft": {"cubic_cell_side_angstrom": 10.261, "positions_angstrom": {"Al": [[6.022, 3.478, 4.437], [1.289, 3.254, 9.423]], "N": [[1.782, 9.69, 7.668], [0.573, 6.218, 3.219], [6.454, 0.289, 8.392], [1.666, 3.909, 5.28], [6.792, 9.486, 4.514], [8.348, 1.676, 8.993], [0.111, 6.246, 5.673], [4.339, 8.402, 8.268], [5.709, 2.667, 10.051], [3.84, 1.009, 8.559], [1.17, 2.248, 7.925], [2.858, 7.497, 2.315]], "O": [[6.224, 2.988, 7.469], [2.787, 2.874, 10.225], [3.704, 6.169, 9.621], [5.732, 3.013, 2.654], [8.293, 6.451, 3.304], [9.315, 8.398, 4.871], [9.839, 0.613, 0.869], [9.404, 3.285, 3.301], [8.369, 7.323, 7.865], [2.641, 10.026, 2.4], [2.743, 2.28, 3.328], [9.664, 2.474, 5.839], [4.238, 8.318, 4.549], [7.106, 4.74, 1.27], [7.945, 9.122, 1.507], [1.325, 6.026, 0.693], [5.231, 5.697, 7.537], [4.442, 3.205, 5.128], [4.761, 10.204, 6.284], [1.679, 7.369, 8.633], [7.262, 2.228, 4.519], [9.062, 9.319, 9.322], [4.295, 1.222, 1.252], [4.72, 0.554, 3.74], [6.29, 6.922, 9.582], [5.103, 8.895, 1.657], [7.809, 2.196, 1.299], [5.156, 6.271, 3.098], [1.466, 4.817, 8.721], [7.573, 4.945, 8.303], [10.108, 3.188, 0.26], [6.679, 4.678, 5.575], [8.651, 6.415, 0.168], [0.256, 8.321, 1.353], [2.788, 9.009, 0.059], [8.646, 9.942, 6.768], [2.897, 6.103, 4.641], [9.07, 0.611, 4.172], [2.29, 1.627, 5.896]], "Si": [[4.922, 10.016, 7.888], [3.475, 8.877, 1.532], [3.534, 1.044, 2.685], [6.474, 3.28, 1.248], [8.872, 2.266, 4.403], [9.086, 1.915, 0.255], [2.948, 2.843, 4.848], [4.094, 1.98, 10.039], [2.082, 6.029, 9.502], [6.644, 2.045, 8.716], [7.834, 6.392, 9.043], [1.264, 7.122, 1.93], [2.665, 8.725, 8.718], [3.851, 6.993, 3.657], [9.358, 9.302, 0.731], [9.53, 6.832, 4.283], [2.311, 1.01, 7.618], [0.901, 2.757, 6.327], [5.152, 9.603, 4.845], [4.906, 6.808, 8.685], [8.167, 0.06, 8.339], [1.37, 5.557, 4.773], [6.436, 4.607, 7.155], [8.337, 9.712, 5.092]], "Y": [[10.211, 8.003, 7.134], [9.326, 4.866, 1.791], [6.683, 0.426, 2.536], [6.682, 7.038, 1.781]]}}, "run_times": ["a learned potential's quench at 7 K/ps in LAMMPS, 4 melts to a run, 4 runs (398 to 400 atoms): 3,445 to 3,660 s each on 4 vCPUs (AMD EPYC).", "a learned potential's quench of 6 small cells in LAMMPS (81 atoms): 217 s on 4 vCPUs (AMD EPYC).", "r²SCAN relaxation, 6 runs (79 to 81 atoms): 29 to 71 s each on 16 vCPUs (AMD EPYC, Intel Xeon).", "r²SCAN single point, 6 runs (79 to 81 atoms): 8 to 22 s each on 16 vCPUs (Intel Xeon).", "HSE06 single point, 6 runs (79 to 81 atoms): 18 to 35 s each on 16 vCPUs (Intel Xeon)."]}